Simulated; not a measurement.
{"formula": "Fr4H3F", "space_group": "Pm-3m", "property": "band gap", "method": {"name": "HSE06, without phonons or spin–orbit coupling, but for the values that name the coupling", "program": "dft", "known_error": "In our tests on 150 semiconductors to which it gave 1 to 4 eV, HSE06 missed the measured gap by 0.3 eV on average, and was up to about 1 eV too narrow in ionic ones."}, "notes": ["The change that spin–orbit coupling makes to the gap is from HSE06 made self-consistent with it.", "The remaining notes are on the crystal's structure and ground state.", "Nearly all the compounds of Fr from which the hull is built are copies of like elements' compounds, so a missing competing phase is likelier than usual."], "values": {"band_gap_eV": 2.67, "gap_type": "direct", "valence_top_at": "R", "conduction_bottom_at": "R", "least_direct_gap_eV": 2.67, "band_gap_with_spin_orbit_eV": 2.63, "least_direct_gap_with_spin_orbit_eV": 2.63}, "structure": {"cell": {"a": 6.285}, "sites": [["Fr", "1a", 0, 0, 0], ["Fr", "3c", 0, 0.5, 0.5], ["H", "3d", 0.5, 0, 0], ["F", "1b", 0.5, 0.5, 0.5]], "relaxed_in": "r²SCAN+rVV10", "starting_structure": "a guess, made by putting other elements into another crystal's structure, with its cell estimated from like compounds, by learned potentials and a fit to DFT's volumes"}, "ground_state": {"method": "r²SCAN+rVV10", "program": "dft", "energy_above_hull_meV_per_atom": 5, "band_gap_eV": 2.07, "band_gap_with_spin_orbit_eV": 2.06, "magnetic_order": "none"}, "run_times": {"this_property": ["HSE06 single point (8 atoms, 54 k-points): 9 s on 16 vCPUs (Intel Xeon).", "HSE06 single point with band energies (8 atoms, 3×3×3 k-mesh, bands at 1 k-point): 9 s on 16 vCPUs (Intel Xeon).", "HSE06+SOC single point with band energies (8 atoms, 3×3×3 k-mesh, bands at 1 k-point): 7.2 min on 32 vCPUs (Intel Xeon).", "Together these used 3.9 vCPU-hours."]}}